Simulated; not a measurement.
{"material": "Fm-3m LuS(100) on P2₁/c Ca₃WO₆(010)", "family": "metals on semiconductors and insulators", "design": {"substrate": "Ca3WO6", "film": "LuS", "fit": 1}, "method": "One abrupt interface between two stoichiometric slabs in vacuum, at 0 K, with the film strained to the substrate. Indices are on the axes of each space group's standard setting. Each crystal was relaxed beforehand in r²SCAN+rVV10 in VASP. The learned potential PET-MAD ranked its faces and endings, and with D3 chose the arrangement, and but for magnetic metals and some other magnets set the film's thinning and inner displacements and each slab's far face, which DFT holds as they are. r²SCAN+rVV10 in our DFT code (PAW, 480 eV, dipole correction) relaxed up to 6 Å on each side of the interface, and the same atoms of each slab alone, for up to three pairs of endings. The values are those of the pair with the highest work of separation less the cost of its two cuts, which is the potential's. Band edges are those of the unstrained bulk crystals in HSE06, plus any spin–orbit shift from r²SCAN in VASP, lined up by the atoms' potentials in each slab's middle, and followed to the interface along any field there.", "check_against_measurements": {"summary": "The barriers were compared with published measurements on 249 pairs, whatever face was measured and with a pair's two barriers related by its measured gap, and were 0.45 eV off for electrons and 0.53 for holes (root mean square), with the largest misses on wide gaps. Their differences between two substrates under one metal beat predicting none, though for electrons only narrowly without the gaps of over 5 eV, but those between two metals on one substrate didn't: they were 0.44 eV off against 0.38, though 70% of those measured at 0.2 eV or more had the right sign. The works were compared with those of 62 pairs, mostly from liquid drops on ceramics or glass and then raised by 28% (the median by which the solid metals' calculated surface energies exceed their liquids' measured surface tensions), and were 0.76 J/m² too high on average, most of all on nitrides, SiC and diamond, and their differences were worse than predicting none (1.04 against 0.54 J/m²). The dipole is unchecked. Where two metals' barriers were calculated to differ by 0.65 eV or more, the measured difference was typically a third of that, so a ranking of metals is the calculation's, and may not hold in real contacts. The 25 electron barriers that were calculated at 0.6 eV or less, with 1.5 eV or more for holes, were 0.5 eV too low on average. About a fifth of the library was added after this comparison: most of its magnets, ordered alloys and semimetals, every crystal of over 24 atoms, and those with Pr, Nd or a noble gas. Eleven electron barriers with those metals, seven of them Cr's, were then 0.77 eV off, or 0.43 without Cr on BN, which was 2.2 eV too low. Three more were stopped unfinished.", "properties": {"electron barrier": {"bar": "missed, with an error in a change of substrate of 0.63 eV, against a bar of 0.40 and 1.31 for predicting no change", "least_change_taken_as_resolved": "0.65 eV"}, "hole barrier": {"bar": "missed, with an error in a change of substrate of 0.80 eV, against a bar of 0.40 and 1.71 for predicting no change", "least_change_taken_as_resolved": "0.8 eV"}}, "failed": {"a barrier's change between two metals on one substrate": "an error of 0.44 eV, against a bar of 0.40 and 0.38 for predicting no change", "work of separation": "an error in a change of 1.04 J/m², against a bar of 0.45 and 0.54 for predicting no change"}}, "known_limit": "Against measurements of liquid metals on crystals with a gap, this method's works of separation did worse than predicting no change. They are those of ideal, clean faces, and can be many times the measured ones, above all on diamond, SiC and nitrides. Where our DFT code holds a lanthanide's 4f shell in the core, it uses pslibrary's PAW files with an added f projector. That projector was set by agreement with VASP, so a repeat in VASP isn't wholly independent. Where a line on other endings gives only their values, their warnings weren't printed. Such an ending may have a field, charge in its bands, next to no gap or rearranged atoms, as about half of those in a test of junctions did.", "warnings": ["The 4f electrons of Lu are held in the core, as for a trivalent atom, by pslibrary's PAW files with an added f projector that was set by agreement with VASP.", "Nothing tests whether the two crystals would react, or whether this interface could be grown. Other faces, endings or oxygen contents can give very different values."], "caution": "Some of these results are doubtful; see the notes after them.", "substrate": {"formula": "Ca3WO6", "space_group": "P2_1/c", "lattice_lengths_A": [5.518, 5.811, 9.664], "face": "(010)", "cells_in_the_ending": 1, "outer_planes_before_relaxing": "O₂, CaO at 1.0 Å, CaW at 1.3 Å, CaO at 1.6 Å", "hse06_gap_eV": 4.62, "r2scan_rvv10_gap_without_spin_orbit_coupling_eV": 3.63, "spin_orbit_coupling_included": true, "bare_ionisation_energy_eV": 7.36, "bare_electron_affinity_eV": 2.74}, "film": {"formula": "LuS", "space_group": "Fm-3m", "lattice_lengths_A": [5.339, 5.339, 5.339], "face": "(100)", "cells_in_the_ending": 1, "outer_planes_before_relaxing": "LuS, LuS at 2.7 Å", "note": "The lattice lengths are the unstrained crystal's, and the bare levels the strained film's.", "bare_work_function_eV": 2.36}, "fit": "6 cells of LuS(100) on 2 of Ca₃WO₆(010), with [001] along [100], in 87.9 Å² and 200 atoms; the film is strained by +3.4% and −0.5% in the plane and −0.1% along its normal", "values": {"electron_barrier_eV": 0.22, "hole_barrier_eV": 4.4, "work_of_separation_J_per_m2": 1.73, "shortest_distance_across_A": 2.01, "interface_dipole_eV": -0.6}, "standard_errors": {"electron_barrier_eV": 0.2, "hole_barrier_eV": 0.2, "interface_dipole_eV": 0.2}, "definitions": {"electron_barrier_eV": "The substrate's conduction edge less the Fermi level.", "hole_barrier_eV": "The Fermi level less the substrate's valence edge.", "work_of_separation_J_per_m2": "The energy to part the interface into two relaxed slabs, with the film still strained.", "shortest_distance_across_A": "The shortest distance between an atom of the substrate and one of the film.", "interface_dipole_eV": "How far joining raises the film's levels against the substrate's, from where a common vacuum level puts them.", "standard_errors": "Rough allowances for tied endings, a field in a slab, charge in r²SCAN's bands or a semimetal's gap on the k-mesh. They aren't statistical, and leave out the method's own error."}, "search": ["the learned potential PET-MAD, with D3's dispersion, relaxed 32 placings of 2 pairs of endings, and has a work of separation of 1.61 J/m² for this one", "Ca₃WO₆ ends, before relaxing and in one cell of its face, in O₂, CaO at 1.0 Å, CaW at 1.3 Å, CaO at 1.6 Å", "LuS ends, before relaxing and in one cell of its face, in LuS, LuS at 2.7 Å"], "other_endings": ["in the same DFT with Ca₃WO₆ ending in O, O at 0.6 Å, CaO at 1.3 Å, CaW at 1.6 Å, which ranks 0.37 J/m² behind: electron barrier 0.28 eV, hole barrier 4.34 eV, dipole −0.72 eV and work of separation 1.40 J/m² (its joined cell's furthest atom, of Lu, moved 1.17 Å; less sure, for charge in r²SCAN's own bands)"], "bonding": "shortest distance across 2.01 Å (Lu–O, the film's atom first); contacts within 1.17 times their covalent radii and 0.7 Å of both atoms' shortest: Lu–O 9.1 per nm² at 2.01–2.52 Å, S–Ca 2.3 per nm² at 3.06–3.16 Å, Lu–Ca 1.1 per nm² at 3.47 Å", "structure": {"cell_A": [[5.518, 0.0, 0.0], [-0.098, 15.934, 0.0], [0.0, 0.0, 46.08]], "symbols": "O O Ca O Ca W O Ca O O O O Ca O Ca W O Ca O O O O Ca O Ca W O Ca O O O O Ca O Ca W O Ca O O O O Ca O Ca W O Ca O O O O Ca O Ca W O Ca O O O O Ca O Ca W O Ca O O O O Ca O Ca W O Ca O O O O Ca O Ca W O Ca O O O O Ca O Ca W O Ca O O O O Ca O Ca W O Ca O O O O Ca O Ca W O Ca O O O O Ca O Ca W O Ca O O O O Ca O Ca W O Ca O O Lu S Lu S Lu S Lu S Lu S Lu S Lu S Lu S Lu S Lu S Lu S Lu S Lu S Lu S Lu S Lu S Lu S Lu S Lu S Lu S Lu S Lu S Lu S Lu S Lu S Lu S Lu S Lu S Lu S Lu S", "substrate_atoms": 140, "positions_from_the_learned_potential_A": [[0.61, 3.94, 6.85], [1.23, 0.2, 6.94], [0.15, 5.95, 7.58], [3.31, 1.77, 7.39], [2.67, 3.96, 7.53], [2.68, 0.15, 8.04], [2.41, 6.21, 8.02], [-0.0, 2.08, 7.84], [4.42, 7.69, 8.57], [4.51, 4.57, 9.13], [1.94, 0.57, 9.62], [1.61, 3.69, 9.65], [2.81, 5.79, 10.37], [4.9, 2.21, 10.27], [5.45, 0.04, 10.66], [-0.0, 3.99, 10.62], [0.58, 5.82, 10.94], [2.71, 2.2, 11.09], [3.95, 4.34, 11.73], [3.63, 7.4, 11.96], [0.9, 3.42, 12.27], [1.19, 0.4, 12.55], [5.39, 6.02, 13.22], [3.39, 1.79, 13.26], [2.73, 3.98, 13.57], [2.76, 0.0, 13.57], [2.08, 6.17, 13.88], [0.08, 1.94, 13.92], [4.28, 7.56, 14.58], [4.57, 4.55, 14.87], [1.84, 0.57, 15.17], [1.55, 3.58, 15.46], [2.81, 5.93, 16.13], [4.87, 2.19, 16.16], [0.0, 0.0, 16.47], [-0.02, 3.98, 16.47], [0.6, 5.78, 16.79], [2.65, 2.04, 16.82], [3.92, 4.39, 17.49], [3.63, 7.4, 17.78], [0.9, 3.42, 18.08], [1.19, 0.4, 18.36], [5.39, 6.02, 19.03], [3.39, 1.79, 19.07], [2.73, 3.98, 19.38], [2.76, 0.0, 19.38], [2.08, 6.17, 19.69], [0.08, 1.94, 19.73], [4.28, 7.56, 20.4], [4.57, 4.55, 20.68], [1.86, 0.58, 21.02], [1.51, 3.6, 21.24], [2.8, 5.95, 21.9], [4.9, 2.16, 21.98], [-0.06, 15.91, 22.23], [5.46, 3.98, 22.24], [0.59, 5.76, 22.61], [2.68, 2.18, 22.51], [3.83, 4.3, 23.25], [3.7, 7.11, 23.66], [0.8, 3.46, 23.91], [1.03, 0.31, 24.29], [5.21, 5.77, 24.72], [3.1, 1.9, 24.83], [2.52, 4.18, 25.15], [2.75, 0.08, 24.96], [1.86, 6.35, 25.6], [5.27, 2.05, 25.4], [4.76, 7.82, 25.97], [4.43, 4.23, 26.24], [0.56, 11.9, 6.85], [1.18, 8.17, 6.94], [0.1, 13.92, 7.58], [3.26, 9.74, 7.39], [2.62, 11.93, 7.53], [2.63, 8.12, 8.04], [2.37, 14.18, 8.02], [-0.05, 10.05, 7.84], [4.37, 15.66, 8.57], [4.46, 12.54, 9.13], [1.89, 8.54, 9.62], [1.56, 11.65, 9.65], [2.77, 13.76, 10.37], [4.85, 10.18, 10.27], [5.4, 8.01, 10.66], [-0.05, 11.96, 10.62], [0.53, 13.78, 10.94], [2.66, 10.16, 11.09], [3.9, 12.31, 11.73], [3.58, 15.37, 11.96], [0.85, 11.38, 12.27], [1.14, 8.37, 12.55], [5.34, 13.99, 13.22], [3.34, 9.76, 13.26], [2.69, 11.95, 13.57], [2.71, 7.97, 13.57], [2.03, 14.14, 13.88], [0.03, 9.91, 13.92], [4.23, 15.53, 14.58], [4.52, 12.52, 14.87], [1.79, 8.53, 15.17], [1.5, 11.55, 15.46], [2.77, 13.89, 16.13], [4.82, 10.16, 16.16], [-0.05, 7.97, 16.47], [-0.07, 11.95, 16.47], [0.55, 13.75, 16.79], [2.61, 10.01, 16.82], [3.87, 12.35, 17.49], [3.58, 15.37, 17.78], [0.85, 11.38, 18.08], [1.14, 8.37, 18.36], [5.34, 13.99, 19.03], [3.34, 9.76, 19.07], [2.69, 11.95, 19.38], [2.71, 7.97, 19.38], [2.03, 14.14, 19.69], [0.03, 9.91, 19.73], [4.23, 15.53, 20.4], [4.52, 12.52, 20.68], [1.78, 8.52, 21.02], [1.46, 11.56, 21.19], [2.8, 13.85, 21.88], [4.85, 10.14, 22.1], [-0.03, 7.94, 22.33], [-0.04, 11.98, 22.3], [0.6, 13.76, 22.63], [2.59, 10.09, 22.47], [3.97, 12.31, 23.46], [3.62, 15.27, 23.53], [1.09, 11.41, 23.74], [1.57, 8.75, 24.18], [-0.05, 14.09, 24.91], [3.28, 9.96, 25.88], [2.6, 12.12, 25.35], [2.96, 8.11, 25.24], [2.25, 14.3, 25.8], [0.08, 10.1, 25.33], [4.35, 15.77, 26.02], [0.35, 12.18, 26.23], [3.66, 4.3, 38.92], [0.9, 4.3, 39.23], [0.9, 4.3, 36.42], [3.66, 4.3, 36.37], [3.66, 4.3, 33.74], [0.9, 4.3, 33.74], [1.07, 4.3, 31.08], [3.82, 4.3, 31.04], [4.08, 4.31, 28.25], [1.29, 4.36, 28.32], [3.63, 9.61, 38.92], [0.87, 9.61, 39.23], [0.87, 9.61, 36.42], [3.63, 9.61, 36.37], [3.63, 9.61, 33.74], [0.87, 9.61, 33.74], [0.78, 9.6, 31.09], [3.54, 9.61, 30.94], [3.37, 9.47, 28.05], [0.64, 9.61, 28.36], [0.89, 6.95, 38.92], [3.65, 6.95, 39.23], [3.64, 6.95, 36.42], [0.89, 6.95, 36.37], [0.88, 6.95, 33.74], [3.64, 6.95, 33.74], [3.67, 6.96, 31.12], [0.91, 6.95, 31.01], [1.04, 7.1, 27.39], [3.7, 6.89, 28.54], [3.6, 14.92, 38.92], [0.84, 14.92, 39.23], [0.84, 14.92, 36.42], [3.6, 14.92, 36.37], [3.59, 14.92, 33.74], [0.84, 14.92, 33.74], [0.79, 14.93, 31.11], [3.54, 14.91, 30.98], [3.29, 15.06, 27.71], [0.63, 14.93, 28.48], [0.85, 12.26, 38.92], [3.61, 12.26, 39.23], [3.61, 12.26, 36.42], [0.85, 12.26, 36.37], [0.85, 12.26, 33.74], [3.61, 12.26, 33.74], [3.46, 12.27, 31.08], [0.71, 12.26, 31.03], [0.53, 12.32, 28.25], [3.29, 12.28, 28.33], [0.92, 1.64, 38.92], [3.68, 1.64, 39.23], [3.68, 1.64, 36.42], [0.92, 1.64, 36.37], [0.92, 1.64, 33.74], [3.68, 1.64, 33.74], [3.78, 1.63, 31.11], [1.02, 1.64, 31.1], [1.19, 1.62, 28.51], [3.92, 1.67, 28.46]], "relaxed_positions_A": [[0.61, 3.94, 6.85], [1.23, 0.2, 6.94], [0.15, 5.95, 7.58], [3.31, 1.77, 7.39], [2.67, 3.96, 7.53], [2.68, 0.15, 8.04], [2.41, 6.21, 8.02], [-0.0, 2.08, 7.84], [4.42, 7.69, 8.57], [4.51, 4.57, 9.13], [1.94, 0.57, 9.62], [1.61, 3.69, 9.65], [2.81, 5.79, 10.37], [4.9, 2.21, 10.27], [5.45, 0.04, 10.66], [-0.0, 3.99, 10.62], [0.58, 5.82, 10.94], [2.71, 2.2, 11.09], [3.95, 4.34, 11.73], [3.63, 7.4, 11.96], [0.9, 3.42, 12.27], [1.19, 0.4, 12.55], [5.39, 6.02, 13.22], [3.39, 1.79, 13.26], [2.73, 3.98, 13.57], [2.76, 0.0, 13.57], [2.08, 6.17, 13.88], [0.08, 1.94, 13.92], [4.28, 7.56, 14.58], [4.57, 4.55, 14.87], [1.84, 0.57, 15.17], [1.55, 3.58, 15.46], [2.81, 5.93, 16.13], [4.87, 2.19, 16.16], [0.0, 0.0, 16.47], [-0.02, 3.98, 16.47], [0.6, 5.78, 16.79], [2.65, 2.04, 16.82], [3.92, 4.39, 17.49], [3.63, 7.4, 17.78], [0.9, 3.42, 18.08], [1.19, 0.4, 18.36], [5.39, 6.02, 19.03], [3.39, 1.79, 19.07], [2.73, 3.98, 19.38], [2.76, 0.0, 19.38], [2.08, 6.17, 19.69], [0.08, 1.94, 19.73], [4.28, 7.56, 20.4], [4.57, 4.55, 20.68], [1.84, 0.58, 20.99], [1.5, 3.61, 21.22], [2.8, 5.96, 21.93], [4.89, 2.15, 21.96], [-0.07, 15.9, 22.26], [5.45, 3.98, 22.26], [0.6, 5.75, 22.64], [2.68, 2.2, 22.48], [3.82, 4.31, 23.25], [3.72, 7.15, 23.66], [0.8, 3.39, 23.9], [1.03, 0.32, 24.32], [5.15, 5.81, 24.77], [3.16, 1.9, 24.74], [2.5, 4.12, 25.18], [2.77, 0.11, 24.9], [1.92, 6.3, 25.6], [5.26, 2.06, 25.5], [4.77, 7.82, 26.16], [4.42, 4.18, 26.26], [0.56, 11.9, 6.85], [1.18, 8.17, 6.94], [0.1, 13.92, 7.58], [3.26, 9.74, 7.39], [2.62, 11.93, 7.53], [2.63, 8.12, 8.04], [2.37, 14.18, 8.02], [-0.05, 10.05, 7.84], [4.37, 15.66, 8.57], [4.46, 12.54, 9.13], [1.89, 8.54, 9.62], [1.56, 11.65, 9.65], [2.77, 13.76, 10.37], [4.85, 10.18, 10.27], [5.4, 8.01, 10.66], [-0.05, 11.96, 10.62], [0.53, 13.78, 10.94], [2.66, 10.16, 11.09], [3.9, 12.31, 11.73], [3.58, 15.37, 11.96], [0.85, 11.38, 12.27], [1.14, 8.37, 12.55], [5.34, 13.99, 13.22], [3.34, 9.76, 13.26], [2.69, 11.95, 13.57], [2.71, 7.97, 13.57], [2.03, 14.14, 13.88], [0.03, 9.91, 13.92], [4.23, 15.53, 14.58], [4.52, 12.52, 14.87], [1.79, 8.53, 15.17], [1.5, 11.55, 15.46], [2.77, 13.89, 16.13], [4.82, 10.16, 16.16], [-0.05, 7.97, 16.47], [-0.07, 11.95, 16.47], [0.55, 13.75, 16.79], [2.61, 10.01, 16.82], [3.87, 12.35, 17.49], [3.58, 15.37, 17.78], [0.85, 11.38, 18.08], [1.14, 8.37, 18.36], [5.34, 13.99, 19.03], [3.34, 9.76, 19.07], [2.69, 11.95, 19.38], [2.71, 7.97, 19.38], [2.03, 14.14, 19.69], [0.03, 9.91, 19.73], [4.23, 15.53, 20.4], [4.52, 12.52, 20.68], [1.78, 8.52, 20.98], [1.47, 11.56, 21.17], [2.79, 13.8, 21.91], [4.87, 10.12, 22.04], [-0.01, 7.95, 22.35], [-0.04, 11.95, 22.31], [0.59, 13.74, 22.64], [2.62, 10.11, 22.47], [3.93, 12.23, 23.4], [3.67, 15.15, 23.57], [1.07, 11.39, 23.73], [1.51, 8.73, 24.01], [0.01, 14.08, 24.98], [3.26, 9.91, 25.74], [2.6, 12.07, 25.34], [2.82, 8.09, 25.2], [2.31, 14.25, 25.71], [0.12, 9.99, 25.34], [4.35, 15.82, 26.01], [0.4, 12.11, 26.24], [3.66, 4.21, 38.94], [0.9, 4.21, 39.24], [0.9, 4.21, 36.44], [3.66, 4.21, 36.38], [3.66, 4.21, 33.75], [0.9, 4.21, 33.75], [1.04, 4.18, 31.06], [3.8, 4.2, 31.07], [4.04, 4.22, 28.26], [1.26, 4.22, 28.31], [3.63, 9.52, 38.94], [0.87, 9.52, 39.24], [0.87, 9.52, 36.44], [3.63, 9.52, 36.38], [3.63, 9.52, 33.75], [0.87, 9.52, 33.75], [0.8, 9.51, 31.09], [3.56, 9.53, 30.96], [3.54, 9.24, 27.83], [0.76, 9.56, 28.39], [0.89, 6.87, 38.94], [3.65, 6.87, 39.24], [3.65, 6.87, 36.44], [0.89, 6.87, 36.38], [0.88, 6.87, 33.75], [3.64, 6.87, 33.75], [3.66, 6.88, 31.13], [0.9, 6.86, 31.05], [0.97, 7.1, 27.33], [3.64, 6.77, 28.58], [3.6, 14.83, 38.94], [0.84, 14.83, 39.24], [0.84, 14.83, 36.44], [3.6, 14.84, 36.38], [3.59, 14.83, 33.75], [0.84, 14.83, 33.75], [0.8, 14.86, 31.09], [3.56, 14.83, 31.01], [3.26, 14.99, 27.57], [0.65, 14.84, 28.44], [0.85, 12.18, 38.94], [3.61, 12.18, 39.24], [3.61, 12.18, 36.44], [0.85, 12.18, 36.38], [0.85, 12.18, 33.75], [3.61, 12.18, 33.75], [3.5, 12.18, 31.07], [0.74, 12.18, 31.04], [0.56, 12.23, 28.24], [3.34, 12.18, 28.3], [0.92, 1.56, 38.94], [3.68, 1.56, 39.24], [3.68, 1.56, 36.44], [0.92, 1.56, 36.38], [0.92, 1.56, 33.75], [3.68, 1.56, 33.75], [3.77, 1.55, 31.11], [1.01, 1.56, 31.14], [1.17, 1.51, 28.61], [3.91, 1.58, 28.48]], "largest_force_eV_per_A": 0.216}, "notes_on_the_results": {"warnings": ["The Fermi level has reached r²SCAN's own conduction band, whose carriers hold it back, so the barriers are less sure. The edges are read just behind the relaxed atoms.", "The joined cell has rearranged, moving an atom of O in Ca₃WO₆ by 1.5 Å, and another search could end elsewhere.", "Relaxation hadn't settled in the joined cell (0.22 eV/Å)."]}, "run_times": ["structure search with the learned potential PET-MAD and D3 (200 atoms): 501 s on 16 vCPUs (AMD EPYC).", "r²SCAN+rVV10 potentials and edges of a bulk crystal in our DFT code (20 atoms): 10 s on 16 vCPUs (Intel Xeon).", "HSE06 band edges of a bulk crystal in our DFT code (20 atoms): 14 s on 60 vCPUs (Intel Xeon).", "r²SCAN+rVV10 relaxation of a slab in our DFT code, 6 runs (60 to 200 atoms): 128 to 7,085 s each on 16 vCPUs (AMD EPYC).", "r²SCAN+rVV10 single point of a slab in our DFT code, 3 runs (60 to 200 atoms): 77 to 1,816 s each on 16 vCPUs (AMD EPYC).", "r²SCAN+rVV10 relaxation of a slab in our DFT code, 2 runs (140 atoms): 173 s each on 16 vCPUs (AMD EPYC).", "r²SCAN+rVV10 single point of a slab in our DFT code, 2 runs (140 atoms): 137 to 299 s each on 16 vCPUs (AMD EPYC)."]}